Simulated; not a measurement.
{"formula": "HgAt3", "space_group": "C2", "property": "relaxed structure and formation energy", "method": {"name": "r²SCAN+rVV10", "program": "our DFT code", "known_error": "On compounds with a large volume per atom in our tests, it missed measured formation enthalpies by 0.06 eV per atom and volumes by 1.7% on average."}, "notes": ["The values with spin–orbit coupling rest on a further run, with no atom moved. All the others leave it out. In our tests on six compounds, our DFT code and VASP differed by 0.01 eV per atom on average in the coupling's effect on the formation energy.", "The hull is built from a list of measured and predicted phases of these elements, in the same method. Most of those were relaxed by a learned potential and then loosely by DFT, which in a few left the potential's cell as it was.", "A label such as At1 counts that element's sites, in the structure's order.", "Our list of phases has no other structure of this formula, so none was compared.", "Nearly all the compounds of At from which the hull is built are copies of like elements' compounds, so a missing competing phase is likelier than usual.", "Spin–orbit coupling, left out unless a result names it, is strong in At. In our r²SCAN tests it raised four astatides' formation energies by 0.2 eV per At atom, lowered KAtF₄'s by as much, and narrowed the astatides' gaps by up to 0.9 eV.", "Astatine has no stable isotope, so this crystal is radioactive.", "Its two gaps alone don't show whether spin–orbit coupling has inverted the bands.", "Without spin–orbit coupling, a narrow gap in r²SCAN+rVV10 of a compound of Sb, Te, Hg or Tl can be too wide as well as too narrow.", "With spin–orbit coupling a gap in r²SCAN+rVV10 is usually too narrow, unless the bands are inverted, so it needn't be nearer the real one than the gap without."], "structure": {"cell": {"a": 12.773, "b": 7.024, "c": 8.715, "beta": 117.83}, "sites": [["Hg", "4c", 0.1827, 0, 0.0771], ["At", "2a", 0, 0.7156, 0], ["At", "2b", 0, 0.7552, 0.5], ["At", "4c", 0.1077, 0.2564, 0.7828], ["At", "4c", 0.2285, 0.2654, 0.363]], "relaxed_in": "r²SCAN+rVV10", "before_relaxation": {"source": "a guess, made by putting other elements into another crystal's structure, with its cell estimated from like compounds, by learned potentials and a fit to DFT's volumes", "space_group": "C2", "cell": {"a": 13.729, "b": 6.843, "c": 9.732, "beta": 122.52}, "sites": [["Hg", "4c", 0.182, 0, 0.0765], ["At", "2a", 0, 0.715, 0], ["At", "2b", 0, 0.7385, 0.5], ["At", "4c", 0.1156, 0.2461, 0.7987], ["At", "4c", 0.2353, 0.2441, 0.3551]]}}, "values": {"formation_energy_eV_per_atom": -0.149, "energy_above_hull_meV_per_atom": 3, "band_gap_eV": 1.14, "gap_is_direct": false, "least_direct_gap_eV": 1.3, "density_g_per_cm3": 7.98, "volume_Å3_per_atom": 43.22, "magnetic_order": "none", "formation_energy_with_spin_orbit_eV_per_atom": -0.123, "band_gap_with_spin_orbit_eV": 0.44, "least_direct_gap_with_spin_orbit_eV": 0.45, "dimensions_of_bonding": 3, "is_polar": true, "nearest_neighbours_Å": {"Hg–At": 2.9, "At–At": 3.1}, "neighbours": {"Hg": "4 At at 2.90 to 2.94 Å [HgAt₄ tetrahedron, angles 100 to 126°]", "At1": "2 Hg at 2.90 Å (93° apart)", "At2": "2 At at 3.10 Å (177° apart)", "At3": "2 Hg at 2.91 and 2.92 Å (98° apart)", "At4": "1 Hg at 2.94 Å and 1 At at 3.10 Å (Hg–At–At 93°)"}, "lowest_mixture_of_other_formulas": [{"formula": "HgAt2", "space_group": "P4_2/nmc", "share_of_atoms": 0.75, "formation_energy_eV_per_atom": -0.202, "structure_is_by_analogy": true}, {"formula": "At", "share_of_atoms": 0.25}], "energy_above_that_mixture_meV_per_atom": 3}, "notes_on_the_results": {"notes": ["DFT reaches this structure both by itself and after a learned potential has taken the relaxation's first steps. No distortion of lower symmetry was looked for, except any that an order of spins or orbitals brings, so the crystal may be unstable against one.", "The formation energy is relative to solid Hg and solid At₂ (a calculated form, as the solid has never been made).", "The relaxed crystal is itself among the listed phases, one built by analogy with a form of HgBr₃.", "No moments survive from a start with parallel spins.", "The band gap is indirect, from the zone-boundary point k = (1, 0, 0) to a point near k = (0.28, 0, −0.03). The least direct gap lies at a point near k = (0.28, 0, −0.03). Here k is in the reciprocal axes of the conventional cell."]}, "run_times": {"relaxation_and_ground_state": ["The learned potential PET-MAD, first guess at the structure, which DFT may not use (8 atoms): 23 s on 4 vCPUs (AMD EPYC).", "Our DFT code, r²SCAN+rVV10 single point, 3 runs (8 atoms): from 39 s (3×3×3 k-mesh) to 3.0 min (30 k-points, spin-polarised) on 4 vCPUs (Intel Xeon), summing to 6.5 min.", "Our DFT code, r²SCAN+rVV10 relaxation, unconverged (8 atoms, 30 k-points, 31 steps): 8.1 min on 16 vCPUs (Intel Xeon).", "Our DFT code, r²SCAN+rVV10 relaxation, unconverged (8 atoms, 30 k-points, 30 steps): 27 min on 4 vCPUs (Intel Xeon).", "Our DFT code, r²SCAN+rVV10 relaxation, 4 runs (8 atoms): from 89 s (24 k-points, 2 steps) to 9.8 min (18 k-points, 13 steps) on 4 vCPUs (Intel Xeon), summing to 15 min.", "Our DFT code, r²SCAN+rVV10 relaxation (8 atoms, 120 k-points, 28 steps): 11 min on 16 vCPUs (Intel Xeon).", "Our DFT code, r²SCAN+rVV10 single point with band energies (8 atoms, 30 k-points, bands at 67 k-points): 43 s on 16 vCPUs (Intel Xeon).", "Our DFT code, r²SCAN+rVV10 single point with band energies, 2 runs (8 atoms, 30 k-points): 83 s (bands at 27 k-points) and 1.7 min (bands at 32 k-points) on 4 vCPUs (Intel Xeon).", "Our DFT code, r²SCAN+rVV10+SOC single point with band energies, 2 runs (8 atoms, 3×3×3 k-mesh): 1.8 min (bands at 12 k-points) and 13 min (with a search for the band edges over many further k-points) on 16 vCPUs (Intel Xeon).", "Together these used 13 vCPU-hours."]}}